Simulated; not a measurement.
{"material": "Imma MgB₇(010) on Pnma BaH₂(100)", "family": "junctions of semiconductors and insulators", "design": {"substrate": "BaH2", "film": "MgB7", "fit": 1}, "method": "One abrupt interface between two stoichiometric slabs in vacuum, at 0 K, with the film strained to the substrate. Indices are on the axes of each space group's standard setting. Each crystal was relaxed beforehand in r²SCAN+rVV10 in VASP. The learned potential PET-MAD ranked its faces and endings, and with D3 chose the arrangement, and but for magnetic metals and some other magnets set the film's thinning and inner displacements and each slab's far face, which DFT holds as they are. r²SCAN+rVV10 in our DFT code (PAW, 480 eV, dipole correction) relaxed up to 6 Å on each side of the interface, and the same atoms of each slab alone, for up to three pairs of endings. The values are those of the pair with the highest work of separation less the cost of its two cuts, which is the potential's less what the bare slabs gain in DFT. Band edges are those of the unstrained bulk crystals in HSE06, plus any spin–orbit shift, lined up by the atoms' potentials in each slab's middle, and followed to the interface along any field there. The spin–orbit shifts of BaH₂ are from r²SCAN in VASP.", "check_against_measurements": {"summary": "The valence offsets were compared with published measurements on 103 pairs, whatever face was measured, and the conduction offsets on 40, many of them derived from measured gaps. They were 0.91 and 0.93 eV off (root mean square). Half of the valence offsets were within 0.38 eV, but 19 missed by over 1 eV, and the worst by 3.9 eV. Sorted afterwards, those with a face that is said to be made neutral by a partly filled plane, or with a warning of a field, did no better than predicting no change, and those with a gap of over 6 eV were about 1.2 eV off. The work and the dipole are unchecked. About a fifth of the library was added after this comparison: most of its magnets, ordered alloys and semimetals, every crystal of over 24 atoms, and those with Pr, Nd or a noble gas.", "properties": {"valence offset": {"bar": "missed, with a mean error in a change of 0.92 eV, against a bar of 0.35 and 1.76 for predicting no change", "least_change_taken_as_resolved": "0.95 eV"}, "conduction offset": {"bar": "missed, with a mean error in a change of 0.70 eV, against a bar of 0.35 and 1.42 for predicting no change", "least_change_taken_as_resolved": "0.95 eV"}}}, "known_limit": "Our DFT code often warns that a k-mesh, which is shifted off Γ, lacks the crystal's symmetry. For 107 bulk crystals with that warning, the HSE06 gaps were within 0.1 eV of VASP's. Its effect on the slabs is untested.", "warnings": ["Only those faces of MgB₇ that have small cells were tried, so it may have one of lower energy.", "Nothing tests how far the two crystals would react in time, or whether this interface could be grown. Other faces, endings or oxygen contents can give very different values."], "caution": "Some of these results are doubtful; see the notes after them.", "substrate": {"formula": "BaH2", "space_group": "Pnma", "lattice_lengths_A": [6.746, 4.127, 7.827], "face": "(100)", "cells_in_the_ending": 1, "outer_planes_before_relaxing": "H, H at 0.8 Å, Ba₂ at 1.5 Å, H at 2.2 Å", "on_the_relaxed_bare_face": "each element's outermost atom lies at a depth of 0.0 Å for H and 0.9 Å for Ba", "hse06_gap_eV": 3.79, "r2scan_rvv10_gap_without_spin_orbit_coupling_eV": 3.29, "spin_orbit_coupling_included": true, "bare_ionisation_energy_eV": 5.54, "bare_electron_affinity_eV": 1.75}, "film": {"formula": "MgB7", "space_group": "Imma", "lattice_lengths_A": [5.954, 10.416, 8.092], "face": "(010)", "cells_in_the_ending": 1, "outer_planes_before_relaxing": "Mg₂, B₄ at 1.0 Å, B₁₀ at 1.8 Å (the cut goes through a plane of Mg₄, and leaves it partly filled, with Mg₂)", "on_the_relaxed_bare_face": "each element's outermost atom lies at a depth of 0.0 Å for Mg and 1.5 Å for B", "note": "The lattice lengths are the unstrained crystal's, and the bare levels the strained film's.", "hse06_gap_eV": 2.15, "r2scan_rvv10_gap_without_spin_orbit_coupling_eV": 1.67, "spin_orbit_coupling_included": false, "bare_ionisation_energy_eV": 4.57, "bare_electron_affinity_eV": 2.42}, "fit": "2 cells of MgB₇(010) on 3 of BaH₂(100), with [001] along [001], in 96.9 Å² and 364 atoms; the film is strained by +4.0% and −3.3% in the plane and +0.3% along its normal", "values": {"valence_offset_eV": 1.51, "conduction_offset_eV": -0.14, "work_of_separation_J_per_m2": 1.49, "shortest_distance_across_A": 1.25, "interface_dipole_eV": 0.53, "alignment": "between types I and II, as the two conduction edges are nearly level"}, "standard_errors": {}, "definitions": {"valence_offset_eV": "The film's valence edge less the substrate's.", "conduction_offset_eV": "The film's conduction edge less the substrate's.", "work_of_separation_J_per_m2": "The energy to part the interface into two relaxed slabs, with the film still strained.", "shortest_distance_across_A": "The shortest distance between an atom of the substrate and one of the film.", "interface_dipole_eV": "How far joining raises the film's levels against the substrate's, from where a common vacuum level puts them."}, "search": ["the learned potential PET-MAD, with D3's dispersion, relaxed 32 placings, and has a work of separation of 1.68 J/m² for this one", "BaH₂ ends, before relaxing and in one cell of its face, in H, H at 0.8 Å, Ba₂ at 1.5 Å, H at 2.2 Å", "MgB₇ ends, before relaxing and in one cell of its face, in Mg₂, B₄ at 1.0 Å, B₁₀ at 1.8 Å (the cut goes through a plane of Mg₄, and leaves it partly filled, with Mg₂)"], "other_endings": [], "bonding": "shortest distance across 1.25 Å (B–H, the film's atom first); contacts within 1.17 times their covalent radii and 0.7 Å of both atoms' shortest: B–H 2.1 per nm² at 1.25–1.32 Å, Mg–H 4.1 per nm² at 1.80–1.85 Å, B–Ba 12.4 per nm² at 2.83–3.49 Å", "structure": {"cell_A": [[0.0, 7.827, 0.0], [-12.382, 0.0, 0.0], [0.0, 0.0, 56.0]], "symbols": "H H Ba Ba H H H H Ba Ba H H H H Ba Ba H H H H Ba Ba H H H H Ba Ba H H H H Ba Ba H H H H Ba Ba H H H H Ba Ba H H H H Ba Ba H H H H Ba Ba H H H H Ba Ba H H H H Ba Ba H H H H Ba Ba H H H H Ba Ba H H H H Ba Ba H H H H Ba Ba H H H H Ba Ba H H H H Ba Ba H H Mg Mg B B B B B B B B B B B B B B B B B B B B B B B B B B B B Mg Mg Mg Mg B B B B B B B B B B B B B B B B B B B B B B B B B B B B Mg Mg Mg Mg B B B B B B B B B B B B B B B B B B B B B B B B B B B B Mg Mg Mg Mg B B B B B B B B B B B B B B B B B B B B B B B B B B B B Mg Mg Mg Mg B B B B B B B B B B B B B B B B B B B B B B B B B B B B Mg Mg Mg Mg B B B B B B B B B B B B B B B B B B B B B B B B B B B B Mg Mg Mg Mg B B B B B B B B B B B B B B B B B B B B B B B B B B B B Mg Mg Mg Mg B B B B B B B B B B B B B B B B B B B B B B B B B B B B Mg Mg", "substrate_atoms": 108, "positions_from_the_learned_potential_A": [[-5.15, 5.33, 7.44], [-5.15, 0.62, 7.78], [-7.22, 6.83, 8.37], [-5.16, 3.04, 8.71], [-7.22, 4.38, 9.36], [-7.22, 1.41, 10.01], [-5.16, 6.38, 10.49], [-5.16, 3.36, 11.29], [-7.22, 4.82, 11.93], [-5.16, 0.87, 12.01], [-7.22, 7.28, 12.69], [-7.22, 2.49, 13.47], [-5.16, 5.34, 13.87], [-5.16, 0.55, 14.65], [-7.22, 6.93, 15.29], [-5.16, 3.02, 15.42], [-7.22, 4.46, 16.06], [-7.22, 1.43, 16.84], [-5.16, 6.4, 17.24], [-5.16, 3.36, 18.03], [-7.22, 4.81, 18.66], [-5.16, 0.89, 18.8], [-7.22, 7.28, 19.43], [-7.22, 2.49, 20.22], [-5.16, 5.34, 20.62], [-5.16, 0.55, 21.4], [-7.27, 6.9, 21.98], [-5.15, 3.11, 22.13], [-7.23, 4.45, 22.83], [-7.23, 1.42, 23.52], [-5.72, 6.58, 24.03], [-4.93, 3.52, 24.91], [-7.2, 4.83, 25.54], [-5.15, 0.97, 25.11], [-6.17, 0.19, 27.52], [-7.03, 2.3, 26.23], [-1.03, 5.33, 7.44], [-1.03, 0.62, 7.78], [-3.09, 6.83, 8.37], [-1.03, 3.04, 8.71], [-3.09, 4.38, 9.36], [-3.09, 1.41, 10.01], [-1.03, 6.38, 10.49], [-1.03, 3.36, 11.29], [-3.09, 4.82, 11.93], [-1.03, 0.87, 12.01], [-3.1, 7.28, 12.69], [-3.1, 2.49, 13.47], [-1.03, 5.34, 13.87], [-1.03, 0.55, 14.65], [-3.1, 6.93, 15.29], [-1.03, 3.02, 15.42], [-3.1, 4.46, 16.06], [-3.1, 1.43, 16.84], [-1.03, 6.4, 17.24], [-1.03, 3.36, 18.03], [-3.1, 4.81, 18.66], [-1.03, 0.89, 18.8], [-3.1, 7.28, 19.43], [-3.1, 2.49, 20.22], [-1.03, 5.34, 20.62], [-1.03, 0.55, 21.4], [-3.06, 6.83, 22.04], [-1.1, 2.96, 22.26], [-3.1, 4.4, 22.5], [-2.96, 1.1, 23.72], [-0.84, 6.37, 23.99], [-1.34, 3.05, 25.15], [-2.93, 3.97, 27.15], [-1.08, 0.45, 25.76], [-3.76, 6.81, 26.18], [-3.06, 1.34, 27.43], [-9.28, 5.33, 7.44], [-9.28, 0.62, 7.78], [-11.34, 6.83, 8.37], [-9.28, 3.04, 8.71], [-11.35, 4.38, 9.36], [-11.35, 1.41, 10.01], [-9.29, 6.38, 10.49], [-9.28, 3.36, 11.29], [-11.35, 4.82, 11.93], [-9.29, 0.87, 12.01], [-11.35, 7.28, 12.69], [-11.35, 2.49, 13.47], [-9.29, 5.34, 13.87], [-9.29, 0.55, 14.65], [-11.35, 6.93, 15.29], [-9.29, 3.02, 15.42], [-11.35, 4.46, 16.06], [-11.35, 1.43, 16.84], [-9.29, 6.4, 17.24], [-9.29, 3.36, 18.03], [-11.35, 4.81, 18.66], [-9.29, 0.89, 18.8], [-11.35, 7.28, 19.43], [-11.35, 2.49, 20.22], [-9.29, 5.34, 20.62], [-9.29, 0.55, 21.4], [-11.34, 6.93, 22.02], [-9.27, 3.03, 22.1], [-11.37, 4.42, 22.67], [-11.38, 1.47, 23.63], [-9.17, 6.46, 24.08], [-9.28, 3.48, 24.72], [-11.53, 4.55, 25.27], [-9.27, 1.05, 25.41], [-11.1, 7.05, 25.99], [-11.48, 2.13, 26.21], [-7.72, 7.01, 48.56], [-3.04, 3.76, 48.23], [-6.11, 4.73, 47.56], [-2.98, 1.33, 47.67], [-6.08, 0.18, 47.19], [-3.03, 5.86, 47.39], [-6.09, 6.32, 46.94], [-3.03, 7.52, 46.91], [-7.6, 5.3, 46.8], [-4.49, 0.73, 46.82], [-4.6, 5.31, 46.82], [-7.7, 0.75, 46.79], [-7.05, 3.65, 46.59], [-3.96, 2.36, 46.56], [-5.14, 3.64, 46.59], [-8.24, 2.37, 46.55], [-5.14, 6.29, 45.34], [-8.25, 7.58, 45.33], [-7.05, 6.29, 45.33], [-3.95, 7.59, 45.34], [-4.59, 4.63, 45.15], [-7.68, 1.41, 45.12], [-7.6, 4.63, 45.14], [-4.5, 1.41, 45.14], [-6.09, 3.58, 45.08], [-3.0, 2.46, 45.05], [-6.09, 1.92, 44.43], [-3.0, 4.13, 44.44], [-6.09, 5.21, 44.25], [-3.0, 0.84, 44.24], [-4.55, 3.02, 43.37], [-7.64, 3.03, 43.37], [-6.1, 7.75, 43.37], [-3.0, 6.13, 43.37], [-3.0, 0.85, 42.49], [-6.1, 5.21, 42.49], [-3.0, 4.12, 42.25], [-6.1, 1.94, 42.25], [-3.0, 2.47, 41.64], [-6.1, 3.59, 41.64], [-4.5, 1.42, 41.58], [-7.59, 4.64, 41.58], [-7.69, 1.42, 41.58], [-4.6, 4.64, 41.58], [-3.95, 7.59, 41.4], [-7.05, 6.29, 41.4], [-8.24, 7.6, 41.4], [-5.14, 6.29, 41.4], [-8.24, 2.37, 40.11], [-5.14, 3.68, 40.11], [-3.95, 2.37, 40.12], [-7.05, 3.68, 40.12], [-7.69, 0.72, 39.94], [-4.6, 5.33, 39.94], [-4.5, 0.72, 39.94], [-7.6, 5.33, 39.94], [-3.0, 7.5, 39.88], [-6.1, 6.38, 39.88], [-3.0, 5.85, 39.26], [-6.1, 0.21, 39.26], [-3.0, 1.29, 39.02], [-6.1, 4.76, 39.02], [-7.64, 6.94, 38.15], [-4.55, 6.94, 38.15], [-3.0, 3.84, 38.15], [-6.09, 2.22, 38.15], [-6.1, 4.76, 37.27], [-3.0, 1.29, 37.27], [-6.1, 0.21, 37.03], [-3.0, 5.85, 37.03], [-6.1, 6.38, 36.41], [-3.0, 7.5, 36.41], [-7.6, 5.33, 36.35], [-4.5, 0.72, 36.36], [-4.6, 5.33, 36.35], [-7.69, 0.72, 36.35], [-7.05, 3.68, 36.18], [-3.95, 2.38, 36.18], [-5.14, 3.68, 36.18], [-8.24, 2.37, 36.18], [-5.14, 6.29, 34.89], [-8.24, 7.6, 34.89], [-7.05, 6.29, 34.89], [-3.95, 7.59, 34.89], [-4.6, 4.64, 34.71], [-7.69, 1.42, 34.71], [-7.59, 4.64, 34.72], [-4.5, 1.42, 34.72], [-6.1, 3.59, 34.66], [-3.0, 2.47, 34.66], [-6.1, 1.94, 34.04], [-3.0, 4.12, 34.04], [-6.1, 5.21, 33.8], [-3.0, 0.85, 33.8], [-4.55, 3.02, 32.92], [-7.64, 3.03, 32.92], [-6.1, 7.75, 32.92], [-3.0, 6.13, 32.92], [-3.01, 0.85, 32.05], [-6.1, 5.21, 32.06], [-3.0, 4.13, 31.86], [-6.1, 1.93, 31.85], [-3.0, 2.48, 31.21], [-6.09, 3.59, 31.22], [-4.51, 1.43, 31.14], [-7.6, 4.65, 31.14], [-7.69, 1.42, 31.15], [-4.59, 4.64, 31.17], [-3.96, 7.6, 30.96], [-7.04, 6.29, 30.95], [-8.23, 7.59, 30.96], [-5.16, 6.29, 30.96], [-8.26, 2.39, 29.73], [-5.15, 3.67, 29.7], [-3.96, 2.4, 29.7], [-7.05, 3.7, 29.74], [-7.72, 0.72, 29.5], [-4.61, 5.3, 29.54], [-4.51, 0.74, 29.5], [-7.58, 5.33, 29.45], [-2.98, 7.54, 29.43], [-6.12, 6.35, 29.42], [-2.96, 5.9, 29.15], [-6.12, 0.18, 28.84], [-3.0, 1.3, 28.67], [-6.06, 4.75, 28.57], [-4.56, 6.8, 27.8], [-6.72, 2.29, 28.04], [-1.53, 7.01, 48.56], [-9.23, 3.76, 48.23], [-12.3, 4.73, 47.56], [-9.17, 1.33, 47.67], [-12.27, 0.18, 47.19], [-9.22, 5.86, 47.39], [-12.28, 6.32, 46.94], [-9.22, 7.52, 46.91], [-1.41, 5.3, 46.8], [-10.68, 0.73, 46.82], [-10.79, 5.31, 46.82], [-1.51, 0.75, 46.79], [-0.86, 3.65, 46.59], [-10.15, 2.36, 46.56], [-11.33, 3.64, 46.59], [-2.04, 2.37, 46.55], [-11.34, 6.29, 45.34], [-2.05, 7.58, 45.33], [-0.86, 6.29, 45.33], [-10.14, 7.59, 45.34], [-10.78, 4.63, 45.15], [-1.49, 1.41, 45.12], [-1.41, 4.63, 45.14], [-10.7, 1.41, 45.14], [-12.29, 3.58, 45.08], [-9.19, 2.46, 45.05], [-12.29, 1.92, 44.43], [-9.19, 4.13, 44.44], [-12.28, 5.21, 44.25], [-9.19, 0.84, 44.24], [-10.74, 3.02, 43.37], [-1.45, 3.03, 43.37], [-12.29, 7.75, 43.37], [-9.19, 6.13, 43.37], [-9.19, 0.85, 42.49], [-12.29, 5.21, 42.49], [-9.19, 4.12, 42.25], [-12.29, 1.94, 42.25], [-9.19, 2.47, 41.64], [-12.29, 3.59, 41.64], [-10.69, 1.42, 41.58], [-1.4, 4.64, 41.58], [-1.5, 1.42, 41.58], [-10.79, 4.64, 41.58], [-10.14, 7.59, 41.4], [-0.86, 6.29, 41.4], [-2.05, 7.6, 41.4], [-11.33, 6.29, 41.4], [-2.05, 2.37, 40.11], [-11.33, 3.68, 40.11], [-10.14, 2.37, 40.12], [-0.86, 3.68, 40.12], [-1.5, 0.72, 39.94], [-10.79, 5.33, 39.94], [-10.69, 0.72, 39.94], [-1.4, 5.33, 39.94], [-9.19, 7.5, 39.88], [-12.29, 6.38, 39.88], [-9.19, 5.85, 39.26], [-12.29, 0.21, 39.26], [-9.19, 1.29, 39.02], [-12.29, 4.76, 39.02], [-1.45, 6.94, 38.15], [-10.74, 6.94, 38.15], [-9.19, 3.84, 38.15], [-12.28, 2.22, 38.15], [-12.29, 4.76, 37.27], [-9.19, 1.29, 37.27], [-12.29, 0.21, 37.03], [-9.19, 5.85, 37.03], [-12.29, 6.38, 36.41], [-9.19, 7.5, 36.41], [-1.4, 5.33, 36.35], [-10.69, 0.72, 36.36], [-10.79, 5.33, 36.35], [-1.5, 0.72, 36.35], [-0.86, 3.68, 36.18], [-10.14, 2.38, 36.18], [-11.34, 3.68, 36.18], [-2.05, 2.37, 36.18], [-11.33, 6.29, 34.89], [-2.05, 7.6, 34.89], [-0.86, 6.29, 34.89], [-10.14, 7.59, 34.89], [-10.79, 4.64, 34.71], [-1.5, 1.42, 34.71], [-1.4, 4.64, 34.72], [-10.69, 1.42, 34.72], [-12.29, 3.59, 34.66], [-9.19, 2.47, 34.66], [-12.29, 1.94, 34.04], [-9.19, 4.12, 34.04], [-12.29, 5.21, 33.8], [-9.19, 0.85, 33.8], [-10.74, 3.02, 32.92], [-1.45, 3.03, 32.92], [-12.29, 7.75, 32.92], [-9.19, 6.13, 32.92], [-9.18, 0.84, 32.06], [-12.28, 5.21, 32.06], [-9.19, 4.13, 31.87], [-12.28, 1.93, 31.86], [-9.19, 2.47, 31.23], [-12.29, 3.58, 31.22], [-10.69, 1.42, 31.18], [-1.4, 4.63, 31.15], [-1.5, 1.43, 31.14], [-10.78, 4.64, 31.16], [-10.14, 7.59, 30.97], [-0.85, 6.29, 30.95], [-2.04, 7.6, 30.96], [-11.33, 6.29, 30.96], [-2.04, 2.39, 29.7], [-11.33, 3.69, 29.75], [-10.12, 2.39, 29.74], [-0.84, 3.67, 29.69], [-1.49, 0.74, 29.49], [-10.79, 5.3, 29.49], [-10.67, 0.74, 29.54], [-1.37, 5.31, 29.48], [-9.18, 7.55, 29.38], [-12.31, 6.36, 29.39], [-9.16, 5.88, 29.06], [-12.33, 0.2, 28.94], [-9.21, 1.32, 28.61], [-12.27, 4.72, 28.57], [-10.79, 6.91, 27.78], [-11.67, 2.25, 28.03]], "relaxed_positions_A": [[-5.15, 5.33, 7.44], [-5.15, 0.62, 7.78], [-7.22, 6.83, 8.37], [-5.16, 3.04, 8.71], [-7.22, 4.38, 9.36], [-7.22, 1.41, 10.01], [-5.16, 6.38, 10.49], [-5.16, 3.36, 11.29], [-7.22, 4.82, 11.93], [-5.16, 0.87, 12.01], [-7.22, 7.28, 12.69], [-7.22, 2.49, 13.47], [-5.16, 5.34, 13.87], [-5.16, 0.55, 14.65], [-7.22, 6.93, 15.29], [-5.16, 3.02, 15.42], [-7.22, 4.46, 16.06], [-7.22, 1.43, 16.84], [-5.16, 6.4, 17.24], [-5.16, 3.36, 18.03], [-7.22, 4.81, 18.66], [-5.16, 0.89, 18.8], [-7.22, 7.28, 19.43], [-7.22, 2.49, 20.22], [-5.16, 5.34, 20.62], [-5.16, 0.55, 21.4], [-7.25, 6.92, 21.96], [-5.12, 3.08, 22.11], [-7.18, 4.44, 22.76], [-7.16, 1.46, 23.54], [-5.6, 6.58, 23.97], [-4.87, 3.49, 24.85], [-7.09, 4.82, 25.39], [-5.08, 0.96, 25.11], [-6.22, 0.19, 27.54], [-6.96, 2.3, 26.2], [-1.03, 5.33, 7.44], [-1.03, 0.62, 7.78], [-3.09, 6.83, 8.37], [-1.03, 3.04, 8.71], [-3.09, 4.38, 9.36], [-3.09, 1.41, 10.01], [-1.03, 6.38, 10.49], [-1.03, 3.36, 11.29], [-3.09, 4.82, 11.93], [-1.03, 0.87, 12.01], [-3.1, 7.28, 12.69], [-3.1, 2.49, 13.47], [-1.03, 5.34, 13.87], [-1.03, 0.55, 14.65], [-3.1, 6.93, 15.29], [-1.03, 3.02, 15.42], [-3.1, 4.46, 16.06], [-3.1, 1.43, 16.84], [-1.03, 6.4, 17.24], [-1.03, 3.36, 18.03], [-3.1, 4.81, 18.66], [-1.03, 0.89, 18.8], [-3.1, 7.28, 19.43], [-3.1, 2.49, 20.22], [-1.03, 5.34, 20.62], [-1.03, 0.55, 21.4], [-3.06, 6.84, 22.05], [-1.11, 2.95, 22.27], [-3.09, 4.41, 22.46], [-3.01, 1.2, 23.61], [-0.82, 6.29, 23.98], [-1.35, 2.99, 25.19], [-2.85, 4.02, 27.18], [-1.01, 0.39, 25.8], [-3.68, 6.75, 26.25], [-3.07, 1.41, 27.45], [-9.28, 5.33, 7.44], [-9.28, 0.62, 7.78], [-11.34, 6.83, 8.37], [-9.28, 3.04, 8.71], [-11.35, 4.38, 9.36], [-11.35, 1.41, 10.01], [-9.29, 6.38, 10.49], [-9.28, 3.36, 11.29], [-11.35, 4.82, 11.93], [-9.29, 0.87, 12.01], [-11.35, 7.28, 12.69], [-11.35, 2.49, 13.47], [-9.29, 5.34, 13.87], [-9.29, 0.55, 14.65], [-11.35, 6.93, 15.29], [-9.29, 3.02, 15.42], [-11.35, 4.46, 16.06], [-11.35, 1.43, 16.84], [-9.29, 6.4, 17.24], [-9.29, 3.36, 18.03], [-11.35, 4.81, 18.66], [-9.29, 0.89, 18.8], [-11.35, 7.28, 19.43], [-11.35, 2.49, 20.22], [-9.29, 5.34, 20.62], [-9.29, 0.55, 21.4], [-11.34, 6.93, 22.03], [-9.26, 3.04, 22.09], [-11.37, 4.41, 22.62], [-11.34, 1.47, 23.64], [-9.06, 6.44, 24.0], [-9.18, 3.47, 24.69], [-11.48, 4.47, 25.21], [-9.2, 1.02, 25.4], [-10.82, 6.86, 26.01], [-11.42, 2.15, 26.17], [-7.75, 7.02, 48.62], [-3.06, 3.77, 48.29], [-6.13, 4.75, 47.61], [-3.0, 1.34, 47.73], [-6.1, 0.19, 47.25], [-3.05, 5.88, 47.45], [-6.12, 6.34, 47.0], [-3.05, 7.53, 46.97], [-7.63, 5.32, 46.86], [-4.51, 0.74, 46.88], [-4.62, 5.32, 46.88], [-7.73, 0.76, 46.85], [-7.08, 3.66, 46.65], [-3.98, 2.37, 46.62], [-5.16, 3.66, 46.65], [-8.26, 2.38, 46.61], [-5.17, 6.3, 45.4], [-8.27, 7.6, 45.39], [-7.07, 6.3, 45.38], [-3.97, 7.6, 45.4], [-4.62, 4.64, 45.21], [-7.71, 1.42, 45.18], [-7.63, 4.65, 45.2], [-4.53, 1.42, 45.19], [-6.12, 3.6, 45.14], [-3.03, 2.47, 45.11], [-6.12, 1.94, 44.49], [-3.03, 4.14, 44.5], [-6.12, 5.22, 44.31], [-3.03, 0.85, 44.29], [-4.57, 3.04, 43.43], [-7.67, 3.04, 43.43], [-6.12, 7.76, 43.43], [-3.02, 6.14, 43.43], [-3.03, 0.86, 42.55], [-6.12, 5.22, 42.55], [-3.03, 4.13, 42.31], [-6.12, 1.95, 42.31], [-3.03, 2.48, 41.7], [-6.12, 3.6, 41.7], [-4.53, 1.43, 41.64], [-7.62, 4.65, 41.64], [-7.72, 1.43, 41.64], [-4.62, 4.65, 41.64], [-3.98, 7.61, 41.46], [-7.07, 6.3, 41.46], [-8.26, 7.61, 41.46], [-5.17, 6.3, 41.46], [-8.26, 2.39, 40.17], [-5.17, 3.69, 40.17], [-3.98, 2.39, 40.18], [-7.07, 3.69, 40.17], [-7.72, 0.74, 40.0], [-4.62, 5.34, 40.0], [-4.52, 0.74, 40.0], [-7.62, 5.34, 40.0], [-3.03, 7.51, 39.94], [-6.12, 6.4, 39.94], [-3.03, 5.86, 39.32], [-6.12, 0.22, 39.32], [-3.03, 1.31, 39.08], [-6.12, 4.77, 39.08], [-7.67, 6.95, 38.21], [-4.57, 6.96, 38.21], [-3.03, 3.85, 38.2], [-6.12, 2.23, 38.21], [-6.12, 4.78, 37.33], [-3.03, 1.31, 37.33], [-6.12, 0.22, 37.09], [-3.03, 5.86, 37.09], [-6.12, 6.4, 36.47], [-3.03, 7.51, 36.47], [-7.62, 5.34, 36.41], [-4.52, 0.74, 36.42], [-4.62, 5.34, 36.41], [-7.72, 0.74, 36.41], [-7.07, 3.69, 36.24], [-3.98, 2.39, 36.24], [-5.17, 3.69, 36.24], [-8.26, 2.38, 36.24], [-5.17, 6.3, 34.95], [-8.26, 7.61, 34.95], [-7.07, 6.3, 34.95], [-3.98, 7.61, 34.95], [-4.62, 4.65, 34.77], [-7.72, 1.43, 34.77], [-7.62, 4.65, 34.78], [-4.53, 1.43, 34.78], [-6.12, 3.6, 34.72], [-3.03, 2.48, 34.72], [-6.12, 1.95, 34.1], [-3.03, 4.13, 34.1], [-6.12, 5.22, 33.86], [-3.03, 0.86, 33.86], [-4.57, 3.04, 32.98], [-7.67, 3.04, 32.98], [-6.12, 7.76, 32.98], [-3.02, 6.14, 32.98], [-3.03, 0.85, 32.08], [-6.12, 5.24, 32.11], [-3.03, 4.14, 31.88], [-6.12, 1.94, 31.87], [-3.03, 2.49, 31.24], [-6.12, 3.6, 31.27], [-4.54, 1.44, 31.17], [-7.62, 4.66, 31.2], [-7.71, 1.42, 31.19], [-4.62, 4.66, 31.21], [-3.99, 7.61, 30.97], [-7.07, 6.31, 30.99], [-8.27, 7.6, 30.98], [-5.19, 6.31, 30.99], [-8.29, 2.41, 29.78], [-5.19, 3.69, 29.75], [-3.98, 2.42, 29.73], [-7.07, 3.71, 29.79], [-7.74, 0.75, 29.53], [-4.67, 5.31, 29.57], [-4.53, 0.77, 29.5], [-7.61, 5.35, 29.52], [-3.01, 7.58, 29.42], [-6.17, 6.4, 29.47], [-3.01, 5.93, 29.26], [-6.15, 0.22, 28.86], [-3.02, 1.33, 28.7], [-6.1, 4.77, 28.61], [-4.65, 6.77, 27.82], [-6.8, 2.32, 28.02], [-1.56, 7.02, 48.62], [-9.25, 3.77, 48.29], [-12.32, 4.75, 47.61], [-9.19, 1.34, 47.73], [-12.29, 0.19, 47.25], [-9.24, 5.88, 47.45], [-12.31, 6.34, 47.0], [-9.24, 7.53, 46.97], [-1.44, 5.32, 46.86], [-10.7, 0.74, 46.88], [-10.81, 5.32, 46.88], [-1.54, 0.76, 46.85], [-0.89, 3.66, 46.65], [-10.17, 2.37, 46.62], [-11.35, 3.66, 46.65], [-2.07, 2.38, 46.61], [-11.36, 6.3, 45.4], [-2.08, 7.6, 45.39], [-0.88, 6.3, 45.38], [-10.16, 7.6, 45.4], [-10.81, 4.64, 45.21], [-1.52, 1.42, 45.18], [-1.44, 4.65, 45.2], [-10.72, 1.42, 45.19], [-12.31, 3.6, 45.14], [-9.22, 2.47, 45.11], [-12.31, 1.94, 44.49], [-9.22, 4.14, 44.5], [-12.31, 5.22, 44.31], [-9.22, 0.85, 44.29], [-10.76, 3.04, 43.43], [-1.48, 3.04, 43.43], [-12.31, 7.76, 43.43], [-9.21, 6.14, 43.43], [-9.22, 0.86, 42.55], [-12.31, 5.22, 42.55], [-9.22, 4.13, 42.31], [-12.31, 1.95, 42.31], [-9.22, 2.48, 41.7], [-12.31, 3.6, 41.7], [-10.72, 1.43, 41.64], [-1.43, 4.65, 41.64], [-1.53, 1.43, 41.64], [-10.81, 4.65, 41.64], [-10.17, 7.61, 41.46], [-0.88, 6.3, 41.46], [-2.07, 7.61, 41.46], [-11.36, 6.3, 41.46], [-2.07, 2.39, 40.17], [-11.36, 3.69, 40.17], [-10.17, 2.39, 40.18], [-0.88, 3.69, 40.17], [-1.53, 0.74, 40.0], [-10.81, 5.34, 40.0], [-10.71, 0.74, 40.0], [-1.43, 5.34, 40.0], [-9.22, 7.51, 39.94], [-12.31, 6.4, 39.94], [-9.22, 5.86, 39.32], [-12.31, 0.22, 39.32], [-9.22, 1.31, 39.08], [-12.31, 4.77, 39.08], [-1.48, 6.95, 38.21], [-10.76, 6.96, 38.21], [-9.22, 3.85, 38.2], [-12.31, 2.23, 38.21], [-12.31, 4.78, 37.33], [-9.22, 1.31, 37.33], [-12.31, 0.22, 37.09], [-9.22, 5.86, 37.09], [-12.31, 6.4, 36.47], [-9.22, 7.51, 36.47], [-1.43, 5.34, 36.41], [-10.71, 0.74, 36.42], [-10.81, 5.34, 36.41], [-1.53, 0.74, 36.41], [-0.88, 3.69, 36.24], [-10.17, 2.39, 36.24], [-11.36, 3.69, 36.24], [-2.07, 2.38, 36.24], [-11.36, 6.3, 34.95], [-2.07, 7.61, 34.95], [-0.88, 6.3, 34.95], [-10.17, 7.61, 34.95], [-10.81, 4.65, 34.77], [-1.52, 1.43, 34.77], [-1.43, 4.65, 34.78], [-10.72, 1.43, 34.78], [-12.31, 3.6, 34.72], [-9.22, 2.48, 34.72], [-12.31, 1.95, 34.1], [-9.22, 4.13, 34.1], [-12.31, 5.22, 33.86], [-9.22, 0.86, 33.86], [-10.76, 3.04, 32.98], [-1.48, 3.04, 32.98], [-12.31, 7.76, 32.98], [-9.21, 6.14, 32.98], [-9.21, 0.84, 32.1], [-12.31, 5.23, 32.1], [-9.22, 4.14, 31.88], [-12.31, 1.94, 31.88], [-9.22, 2.49, 31.28], [-12.32, 3.6, 31.27], [-10.71, 1.43, 31.22], [-1.43, 4.67, 31.2], [-1.52, 1.44, 31.17], [-10.81, 4.67, 31.2], [-10.17, 7.6, 31.0], [-0.87, 6.32, 30.99], [-2.07, 7.61, 30.97], [-11.38, 6.31, 30.98], [-2.07, 2.42, 29.74], [-11.38, 3.7, 29.78], [-10.15, 2.41, 29.79], [-0.87, 3.69, 29.74], [-1.49, 0.76, 29.49], [-10.85, 5.33, 29.52], [-10.73, 0.76, 29.58], [-1.39, 5.35, 29.53], [-9.2, 7.58, 29.4], [-12.35, 6.43, 29.42], [-9.21, 5.9, 29.18], [-12.34, 0.25, 28.88], [-9.22, 1.37, 28.62], [-12.32, 4.73, 28.59], [-10.82, 6.96, 27.81], [-11.63, 2.27, 28.0]], "largest_force_eV_per_A": 0.025}, "notes_on_the_results": {"warnings": ["Alone, the slab of MgB₇ has states deep in its gap, as a face that isn't fully reconstructed does. Its bare levels, the dipole and the work may therefore be far from a real surface's, and so may the line-up where the crystals hardly bond.", "The joined cell has next to no gap in r²SCAN, so the offsets depend on how the states there are filled.", "The joined cell has rearranged, moving an atom of Ba in BaH₂ by 2.0 Å, and another search could end elsewhere.", "The crystals have begun to react or mix, and the values include that. These atoms have lost at least half of their shortest bonds to their own crystal, and are bonded to the other: 1 H of BaH₂ (from Ba to B).", "Alone, the slab of MgB₇ has rearranged, moving an atom of Mg by 1.7 Å. Its bare levels are that slab's, and the work is measured against it.", "The comparison with measurements had no search of the whole zone, and took every spin–orbit shift from r²SCAN, so it doesn't test how the edges of BaH₂ are found here."]}, "run_times": ["structure search with the learned potential PET-MAD and D3 (364 atoms): 918 s on 16 vCPUs (Intel Xeon).", "r²SCAN+rVV10 potentials and edges of a bulk crystal in our DFT code, 2 runs (12 to 32 atoms): 6 to 11 s each on 16 vCPUs (AMD EPYC, Intel Xeon).", "HSE06 band edges of a bulk crystal in our DFT code, 2 runs (12 to 32 atoms): 14 to 22 s each on 16 vCPUs (Intel Xeon).", "r²SCAN+rVV10 relaxation of a slab in our DFT code, 3 runs (108 to 364 atoms): 54 to 900 s each on 16 vCPUs (AMD EPYC).", "r²SCAN+rVV10 single point of a slab in our DFT code, 3 runs (108 to 364 atoms): 43 to 431 s each on 16 vCPUs (AMD EPYC, Intel Xeon).", "HSE06 band edges of BaH₂, at listed points and over the zone, in our DFT code (12 atoms): 13 s on 16 vCPUs (Intel Xeon).", "HSE06 band edges of MgB₇, at listed points and over the zone, in our DFT code (32 atoms): 12 s on 16 vCPUs (Intel Xeon)."]}